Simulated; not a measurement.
{"material": "P2₁3 CoSi(111) on P6₃/mmc MoTe₂(0001)", "family": "metals on semiconductors and insulators", "design": {"substrate": "MoTe2", "film": "CoSi", "fit": 1}, "method": "One abrupt interface between two stoichiometric slabs in vacuum, at 0 K, with the film strained to the substrate. Each crystal was relaxed beforehand in r²SCAN+rVV10 in VASP. The learned potential PET-MAD ranked its faces and endings, and with D3 chose the arrangement, and but for a ferromagnet set the film's thinning and inner displacements and each slab's far face, which DFT holds as they are. r²SCAN+rVV10 in our DFT code (PAW, 480 eV, dipole correction) relaxed up to 6 Å on each side of the interface, and the same atoms of each slab alone, for up to three pairs of endings. The values are those of the pair with the highest work of separation less what its two cuts cost in the potential. Band edges are those of the unstrained bulk crystals in HSE06, plus any spin–orbit shift from r²SCAN in VASP, lined up by the atoms' potentials in each slab's middle, and followed to the interface along any field there.", "check_against_measurements": {"summary": "The barriers were compared with published measurements on 249 pairs, whatever face was measured and with a pair's two barriers related by its measured gap, and were 0.45 eV off for electrons and 0.53 for holes (root mean square), with the largest misses on wide gaps. Their differences between two substrates under one metal beat predicting none, though for electrons only narrowly without the gaps of over 5 eV, but those between two metals on one substrate didn't: they were 0.44 eV off against 0.38, though 70% of those measured at 0.2 eV or more had the right sign. The works were compared with those of 62 pairs, mostly from liquid drops on ceramics or glass and then raised by 28% (the median by which the solid metals' calculated surface energies exceed their liquids' measured surface tensions), and were 0.76 J/m² too high on average, most of all on nitrides, SiC and diamond, and their differences were worse than predicting none (1.04 against 0.54 J/m²). The dipole is unchecked. Where two metals' barriers were calculated to differ by 0.65 eV or more, the measured difference was typically a third of that, so a ranking of metals is the calculation's, and may not hold in real contacts. The 25 electron barriers that were calculated at 0.6 eV or less, with 1.5 eV or more for holes, were 0.5 eV too low on average. About a fifth of the library was added after this comparison: most of its magnets, ordered alloys and semimetals, every crystal of over 24 atoms, and those with Pr, Nd or a noble gas. Eleven electron barriers with those metals, seven of them Cr's, were then 0.77 eV off, or 0.43 without Cr on BN, which was 2.2 eV too low. Three more were stopped unfinished.", "properties": {"electron barrier": {"bar": "missed, with an error in a change of substrate of 0.63 eV, against a bar of 0.40 and 1.31 for predicting no change", "least_change_taken_as_resolved": "0.65 eV"}, "hole barrier": {"bar": "missed, with an error in a change of substrate of 0.80 eV, against a bar of 0.40 and 1.71 for predicting no change", "least_change_taken_as_resolved": "0.8 eV"}}, "failed": {"a barrier's change between two metals on one substrate": "an error of 0.44 eV, against a bar of 0.40 and 0.38 for predicting no change", "work of separation": "an error in a change of 1.04 J/m², against a bar of 0.45 and 0.54 for predicting no change"}}, "known_limit": "Against measurements of liquid metals on crystals with a gap, this method's works of separation did worse than predicting no change. They are those of ideal, clean faces, and can be many times the measured ones, above all on diamond, SiC and nitrides. Where a line on other endings gives only their values, their warnings weren't printed. Such an ending may have a field, charge in its bands, next to no gap or rearranged atoms, as about half of those in a test of junctions did.", "warnings": ["Nothing tests whether the two crystals would react, or whether this interface could be grown. Other faces, endings or oxygen contents can give very different values."], "substrate": {"formula": "MoTe2", "space_group": "P6_3/mmc", "lattice_lengths_A": [3.546, 3.546, 14.239], "face": "(0001)", "cells_in_the_ending": 1, "outer_planes_before_relaxing": "Te, Mo at 1.8 Å", "hse06_gap_eV": 1.21, "spin_orbit_coupling_included": true, "bare_ionisation_energy_eV": 5.14, "bare_electron_affinity_eV": 3.93}, "film": {"formula": "CoSi", "space_group": "P2_13", "lattice_lengths_A": [4.376, 4.376, 4.376], "face": "(111)", "cells_in_the_ending": 1, "outer_planes_before_relaxing": "Co₃, Si₃ at 0.8 Å, CoSi at 1.6 Å, Co₃ at 2.5 Å", "bare_work_function_eV": 4.95}, "fit": "1 cell of CoSi(111) on 3 of MoTe₂(0001), with [1-10] along [1-100], in 32.7 Å² and 76 atoms; the film is strained by −0.8% and −0.8% in the plane and +0.7% along its normal", "values": {"electron_barrier_eV": 0.39, "hole_barrier_eV": 0.82, "work_of_separation_J_per_m2": 1.89, "shortest_distance_across_A": 2.44, "interface_dipole_eV": 0.63}, "standard_errors": {}, "definitions": {"electron_barrier_eV": "The substrate's conduction edge less the Fermi level.", "hole_barrier_eV": "The Fermi level less the substrate's valence edge.", "work_of_separation_J_per_m2": "The energy to part the interface into two relaxed slabs, with the film still strained.", "shortest_distance_across_A": "The shortest distance between an atom of the substrate and one of the film.", "interface_dipole_eV": "How far joining raises the film's levels against the substrate's, from where a common vacuum level puts them."}, "search": ["the learned potential PET-MAD, with D3's dispersion, relaxed 32 placings of 2 pairs of endings, and has a work of separation of 2.14 J/m² for this one", "MoTe₂ ends, before relaxing and in one cell of its face, in Te, Mo at 1.8 Å", "CoSi ends, before relaxing and in one cell of its face, in Co₃, Si₃ at 0.8 Å, CoSi at 1.6 Å, Co₃ at 2.5 Å"], "other_endings": ["in the same DFT with CoSi ending in Si, Co₃ at 0.8 Å, Si₃ at 1.6 Å, CoSi at 2.4 Å, which ranks 0.51 J/m² behind: electron barrier 0.36 eV, hole barrier 0.85 eV, dipole +0.84 eV and work of separation 1.25 J/m²"], "bonding": "shortest distance across 2.44 Å (Co–Te, the film's atom first); contacts within 1.17 times their covalent radii and 0.7 Å of both atoms' shortest: Co–Te 9.2 per nm² at 2.44 Å", "structure": {"cell_A": [[0.0, 6.142, 0.0], [-5.319, -3.071, 0.0], [0.0, 0.0, 53.76]], "symbols": "Te Mo Te Te Mo Te Te Mo Te Te Mo Te Te Mo Te Te Mo Te Te Mo Te Te Mo Te Te Mo Te Te Mo Te Te Mo Te Te Mo Te Si Co Si Si Si Co Co Co Si Co Si Si Si Co Co Co Si Co Si Si Si Co Co Co Si Co Si Si Si Co Co Co Si Co Si Si Si Co Co Co", "substrate_atoms": 36, "positions_from_the_learned_potential_A": [[-1.78, 1.02, 7.39], [-3.55, 2.05, 9.18], [-1.78, 1.02, 10.98], [-3.55, 2.05, 14.46], [-1.77, 1.02, 16.25], [-3.55, 2.05, 18.05], [-1.77, 1.02, 21.58], [-3.55, 2.05, 23.37], [-1.77, 1.02, 25.17], [-3.54, 1.99, 28.66], [-1.77, 0.99, 30.49], [-3.56, 2.06, 32.23], [-3.55, -2.05, 7.39], [-0.01, 2.05, 9.18], [-3.55, -2.05, 10.98], [0.0, 2.05, 14.46], [-3.55, -2.05, 16.25], [0.0, 2.05, 18.05], [-3.55, -2.05, 21.58], [0.0, 2.05, 23.37], [-3.55, -2.05, 25.17], [-0.02, 2.02, 28.66], [-3.55, 4.06, 30.42], [-5.27, -1.06, 32.23], [-0.0, 4.09, 7.39], [-1.78, -1.02, 9.18], [-0.01, 4.09, 10.98], [-1.77, 5.12, 14.46], [0.0, 4.09, 16.25], [-1.77, 5.12, 18.05], [0.0, 4.09, 21.58], [-1.77, 5.12, 23.37], [0.0, 4.09, 25.17], [-1.76, 5.1, 28.66], [-5.32, 0.99, 30.47], [-1.8, 5.05, 32.23], [-1.78, 0.99, 46.37], [-3.54, 4.06, 45.9], [-5.07, 2.53, 45.42], [-1.46, 3.5, 45.43], [-4.11, -0.01, 45.42], [-1.86, -0.52, 44.6], [-0.43, 1.66, 44.6], [-3.03, 1.81, 44.6], [-3.55, 4.05, 43.76], [-5.32, 0.98, 43.52], [-1.56, 2.52, 42.83], [-3.21, 0.4, 42.83], [-0.55, 0.02, 42.83], [-3.69, 2.52, 42.05], [-2.15, 4.7, 42.06], [-4.8, -1.2, 42.06], [-5.32, 0.98, 41.25], [-1.77, 0.98, 41.02], [-3.32, -0.56, 40.3], [-4.99, -2.67, 40.3], [-2.33, 3.09, 40.3], [-0.14, 2.52, 39.55], [-3.92, 1.63, 39.55], [-1.26, 4.94, 39.55], [-1.77, 0.98, 38.73], [-3.55, 4.05, 38.5], [-5.09, 2.52, 37.76], [-1.44, 3.48, 37.76], [-4.11, 0.02, 37.76], [-1.9, -0.55, 37.04], [-0.38, 1.64, 37.04], [-3.04, 1.86, 37.04], [-3.55, 4.05, 36.23], [-0.0, 4.06, 35.98], [-1.51, 2.56, 35.19], [-3.27, 0.42, 35.19], [-0.54, -0.03, 35.19], [-3.63, 2.52, 34.6], [-2.17, 4.75, 34.6], [-4.83, -1.25, 34.6]], "relaxed_positions_A": [[-1.78, 1.02, 7.39], [-3.55, 2.05, 9.18], [-1.78, 1.02, 10.98], [-3.55, 2.05, 14.46], [-1.77, 1.02, 16.25], [-3.55, 2.05, 18.05], [-1.77, 1.02, 21.58], [-3.55, 2.05, 23.37], [-1.77, 1.02, 25.17], [-3.54, 2.0, 28.65], [-1.77, 1.0, 30.48], [-3.56, 2.07, 32.22], [-3.55, -2.05, 7.39], [-0.01, 2.05, 9.18], [-3.55, -2.05, 10.98], [0.0, 2.05, 14.46], [-3.55, -2.05, 16.25], [0.0, 2.05, 18.05], [-3.55, -2.05, 21.58], [0.0, 2.05, 23.37], [-3.55, -2.05, 25.17], [-0.02, 2.03, 28.65], [-3.55, 4.07, 30.39], [-5.26, -1.07, 32.22], [-0.0, 4.09, 7.39], [-1.78, -1.02, 9.18], [-0.01, 4.09, 10.98], [-1.77, 5.12, 14.46], [0.0, 4.09, 16.25], [-1.77, 5.12, 18.05], [0.0, 4.09, 21.58], [-1.77, 5.12, 23.37], [0.0, 4.09, 25.17], [-1.76, 5.11, 28.65], [-5.32, 1.0, 30.45], [-1.81, 5.05, 32.22], [-1.78, 1.0, 46.41], [-3.55, 4.06, 45.94], [-5.07, 2.54, 45.47], [-1.46, 3.51, 45.47], [-4.11, 0.0, 45.47], [-1.86, -0.51, 44.65], [-0.43, 1.67, 44.65], [-3.03, 1.82, 44.65], [-3.55, 4.06, 43.81], [-5.32, 0.99, 43.56], [-1.56, 2.53, 42.88], [-3.22, 0.41, 42.88], [-0.55, 0.03, 42.88], [-3.69, 2.53, 42.1], [-2.15, 4.7, 42.1], [-4.8, -1.19, 42.1], [-5.32, 0.99, 41.29], [-1.77, 0.99, 41.06], [-3.33, -0.55, 40.35], [-4.99, -2.66, 40.35], [-2.33, 3.1, 40.35], [-0.15, 2.53, 39.57], [-3.91, 1.63, 39.57], [-1.25, 4.96, 39.57], [-1.77, 0.99, 38.75], [-3.55, 4.06, 38.54], [-5.09, 2.53, 37.8], [-1.45, 3.49, 37.8], [-4.1, 0.02, 37.8], [-1.89, -0.54, 37.03], [-0.39, 1.65, 37.03], [-3.04, 1.86, 37.03], [-3.55, 4.06, 36.26], [-0.0, 4.06, 35.99], [-1.51, 2.58, 35.19], [-3.28, 0.42, 35.19], [-0.53, -0.03, 35.19], [-3.62, 2.53, 34.61], [-2.18, 4.76, 34.61], [-4.84, -1.24, 34.61]], "largest_force_eV_per_A": 0.018}, "run_times": ["structure search with the learned potential PET-MAD and D3 (76 atoms): 143 s on 16 vCPUs (AMD EPYC).", "r²SCAN+rVV10 potentials and edges of a bulk crystal in our DFT code (6 atoms): 4 s on 16 vCPUs (AMD EPYC).", "HSE06 band edges of a bulk crystal in our DFT code (6 atoms): 31 s on 16 vCPUs (Intel Xeon).", "r²SCAN+rVV10 relaxation of a slab in our DFT code, 5 runs (36 to 76 atoms): 31 to 522 s each on 16 vCPUs (AMD EPYC, Intel Xeon).", "r²SCAN+rVV10 single point of a slab in our DFT code, 5 runs (36 to 76 atoms): 30 to 204 s each on 16 vCPUs (AMD EPYC)."]}